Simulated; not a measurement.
{"formula": "Hf4Ni3Ir", "space_group": "Pm", "property": "orbital make-up of the electronic states", "method": {"name": "r²SCAN, with Löwdin's projections of the states", "program": "our DFT code", "known_error": "In our tests on 61 crystals, our DFT code and VASP agreed within 0.05 eV on a centre and 1 point on a share nine times in ten, but another choice of orbitals often changes a share by 10 to 60% of itself, and typically moves a centre by 0.1 eV, or by 0.3 for an early metal's d and 0.7 for a metal's p."}, "notes": ["Our DFT code projects the states on free atoms' orbitals, made orthogonal by Löwdin's method, and our own script averages over energy, so counts and shares are approximate.", "A shell's centre is the mean energy of the middle 80% of its filled states, over all its element's atoms, and its marks are the means around their 10% and 90% points. Its count includes its share of the bonds, so a formally empty shell has one too.", "Energies are from the Fermi level, and states are counted down to −12 eV, or −17 for Hf 5d. A shell may have gaps between its marks, so its centre is a mean and needn't be a level. Weight in a distant band can pull a mark far out, and the centre too.", "Densities of states are of both spins, and are converged to about 5%, except beside narrow peaks and in dips. Those at the Fermi level are averaged over about 0.1 eV, so beside a steep edge they take in its tail.", "The rest of the states lies in shells that aren't named, such as most elements' outer s, or in no orbital, as between the atoms. Most metals' empty p shells aren't projected on, so their neighbours' counts and shares take in part of that weight.", "These states are calculated without spin–orbit coupling, which would split Hf 5d and Ir 5d."], "structure": {"cell": {"a": 5.119, "b": 4.19, "c": 6.204, "beta": 90.08}, "sites": [["Hf", "1a", 0, 0, 0], ["Hf", "1a", 0.2211, 0, 0.505], ["Hf", "1b", 0.4999, 0.5, 0.1361], ["Hf", "1b", 0.7141, 0.5, 0.6477], ["Ni", "1a", 0.5021, 0, 0.8574], ["Ni", "1a", 0.6996, 0, 0.3735], ["Ni", "1b", 0.2141, 0.5, 0.7816], ["Ir", "1b", 0.0101, 0.5, 0.2826]], "relaxed_in": "r²SCAN", "starting_structure": "a guess, made by putting other elements into another crystal's structure, and relaxing or resizing it with learned potentials"}, "values": {"filled_shells": {"Hf 5d": {"electrons_per_atom": 3.1, "centre_eV": -2.64, "lower_mark_eV": -4.8, "upper_mark_eV": -0.4}, "Ni 3d": {"electrons_per_atom": 8.8, "centre_eV": -2.32, "lower_mark_eV": -3.5, "upper_mark_eV": -1.4}, "Ir 5d": {"electrons_per_atom": 8.0, "centre_eV": -3.54, "lower_mark_eV": -4.8, "upper_mark_eV": -1.6}}, "states_at_the_fermi_level_per_eV_per_atom": 0.63, "mean_states_per_eV_per_atom_in_ranges_from_the_fermi_level": {"−1.5 to 0 eV": 0.66, "−0.3 to 0 eV": 0.68, "0 to 0.3 eV": 0.68, "0 to 1.5 eV": 0.77}, "shares_at_the_fermi_level_percent": {"Hf 5d": 61, "Ni 3d": 16, "Ir 5d": 4, "the rest": 19}, "states_at_the_fermi_level_per_eV_per_atom_of_its_element": {"Hf 5d": 0.77, "Ni 3d": 0.27, "Ir 5d": 0.18}}, "ground_state": {"method": "r²SCAN", "program": "our DFT code", "energy_above_hull_meV_per_atom": 14, "magnetic_order": "none"}, "notes_on_the_results": {"notes": ["Within 1.5 eV of the Fermi level the density of states, per eV and atom and averaged over about 0.1 eV, is highest (1.34) at the lower end of that range. Within 1.5 eV of the Fermi level it is lowest (0.49) at +0.90 eV."]}, "run_times": {"this_property": ["Our DFT code, r²SCAN single point with density of states (8 atoms, 378 k-points, 2,288-point k-mesh for the density of states): 1.7 min on 16 vCPUs (AMD EPYC)."]}}